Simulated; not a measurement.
{"formula": "La2Rh2Cu", "space_group": "Immm", "property": "plasma frequency and Fermi velocity", "method": {"name": "r²SCAN", "program": "The DFT code and BoltzTraP2 26.3.1", "known_error": "In our tests on 28 metals, its plasma frequencies missed the measured ones by 13% in the median and were mostly too high, most of all in the magnets Fe and FeSn, at 1.7 and 2.6 times the measured."}, "notes": ["BoltzTraP2 interpolated the bands from 320 irreducible k-points. The sums over the Fermi surface are at 300 K, without spin–orbit coupling. The plasma frequency is Drude's, unscreened. All electrons are taken to have one mean free path λ, which isn't calculated. Correlations that make electrons heavier are left out."], "structure": {"cell": {"a": 4.337, "b": 5.856, "c": 8.356}, "sites": [["La", "4i", 0, 0, 0.2995], ["Rh", "4g", 0, 0.2486, 0], ["Cu", "2b", 0, 0.5, 0.5]], "relaxed_in": "r²SCAN", "starting_structure": "a guess, made by putting other elements into a known structure and scaling its cell"}, "values": {"plasma_frequency_eV": 3.89, "rms_fermi_velocity_1e5_m_per_s": 4.58, "resistivity_times_mean_free_path_1e-16_ohm_m2": 15.8, "lowest_plasma_frequency_eV": 3.21, "highest_plasma_frequency_eV": 4.46, "resistivity_times_mean_free_path_along_best_axis_1e-16_ohm_m2": 12.2, "resistivity_times_mean_free_path_along_worst_axis_1e-16_ohm_m2": 23.6}, "ground_state": {"method": "r²SCAN", "program": "dft", "energy_above_hull_meV_per_atom": 52, "magnetic_order": "none"}, "notes_on_the_results": {"notes": ["The plasma frequency is 4.46 eV along a, 3.90 along c and 3.21 along b, with a root mean square of 3.89. On their own k-mesh, these sums have 0.59 states per eV and atom at the Fermi level.", "The resistivity times λ is 12.2 × 10⁻¹⁶ Ω m² along a, 15.2 along c and 23.6 along b, with a harmonic mean of 15.8."]}, "run_times": {"this_property": ["r²SCAN single point with band energies, 3 runs (5 atoms, 576 k-points): from 16 s (bands at 136 k-points) to 29 s (bands at 320 k-points) on 4 vCPUs (AMD EPYC), summing to 63 s.", "BoltzTraP2, band interpolation and Boltzmann transport, 2 runs (5 atoms, 3 bands): 4 s (320 irreducible k-points) and 5 s (136 irreducible k-points) on 4 vCPUs (AMD EPYC).", "Together these used 4.8 vCPU-minutes."]}}